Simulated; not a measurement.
{"formula": "Y2SeF4", "space_group": "R-3m", "property": "elastic stiffness", "method": {"name": "r²SCAN, from the stresses under strains of about 1% with the atoms relaxed, at 0 K", "program": "dft", "known_error": "In our tests of r²SCAN on semiconductors and insulators without moments, the bulk modulus was typically 6% from the measured one (167 crystals), and the shear modulus 4%, mostly too high (57)."}, "notes": ["The constants are the independent ones, in Voigt's notation, with x along a and y in the plane of a and b.", "The first three moduli are a polycrystal's, as Hill's means of Reuss's and Voigt's bounds, and they give the sound speeds and the Debye temperature. The hydrostatic bulk modulus is a single crystal's, in the limit of zero pressure. The minimum conductivity is Cahill's estimate of what vibrations alone would carry in the same solid fully disordered, at high temperature, and isn't the crystal's.", "An elastically stable crystal can still have unstable vibrations.", "The remaining notes are on the crystal's structure and ground state.", "The gap of a halide in r²SCAN is typically 25 to 35% too narrow, by our tests."], "values": {"bulk_modulus_GPa": 116, "shear_modulus_GPa": 49.7, "young_modulus_GPa": 131, "poisson_ratio": 0.31, "elastically_stable": true, "elastic_constants_GPa": {"C11": 204, "C12": 116, "C13": 52.0, "C33": 207, "C44": 46.8, "C14": 14.2}, "density_g_per_cm3": 5.52, "hydrostatic_bulk_modulus_GPa": 115, "bulk_modulus_bounds_GPa": [115, 117], "shear_modulus_bounds_GPa": [45.7, 53.8], "universal_anisotropy_index": 0.9, "bulk_over_shear_modulus": 2.34, "young_moduli_along_x_y_z_GPa": [125, 125, 190], "linear_compressibilities_along_x_y_z_per_TPa": [2.55, 2.55, 3.55], "longitudinal_sound_speed_km_per_s": 5.75, "transverse_sound_speed_km_per_s": 3.0, "mean_sound_speed_km_per_s": 3.36, "debye_temperature_K": 412, "minimum_lattice_thermal_conductivity_W_per_m_K": 1.1}, "structure": {"cell": {"a": 3.949, "c": 22.262}, "sites": [["Y", "6c", 0, 0, 0.2418], ["Se", "3a", 0, 0, 0], ["F", "6c", 0, 0, 0.1401], ["F", "6c", 0, 0, 0.4315]], "relaxed_in": "r²SCAN", "starting_structure": "a guess, made by putting other elements into another crystal's structure, and relaxing or resizing it with learned potentials"}, "ground_state": {"method": "r²SCAN", "program": "dft", "energy_above_hull_meV_per_atom": 22, "magnetic_order": "none"}, "run_times": {"this_property": ["r²SCAN relaxation in a fixed cell for the elastic constants, 4 runs (7 atoms, 242 k-points, 4 steps): 7 to 10 s each on 16 vCPUs (AMD EPYC), summing to 32 s."]}}